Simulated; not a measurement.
{"series": "On bare CuO(111), MCl₄ converts the oxide: one Cu atom leaves with Cl ligands, and the rest of the reagent stays", "what_changes": "the central atom M", "about": "These values are gathered from the members' own records, and the series may have further members that aren't given here. A pair of members is compared in the methods that have both. The methods disagree on it if two put it in opposite orders, each by more than any stated margin, and it's otherwise too close to tell if one is within that margin. Signs are counted likewise. A percentage is null where the mean size is within the margin. Agreement between methods doesn't show that they're right.", "quantities": [{"quantity": "the energy of the conversion, in eV", "methods_and_checks": ["A model of a step in thermal atomic layer etching. Materials and reagents are varied systematically, so this pair needn't be a known or workable etch. Each value is the energy of its equation's right side less the left, so a large positive one is a very unfavourable step. What isn't in square brackets is a gas. Each gas is the one written molecule, though some would condense or form dimers, as those of Al and Ga do strongly. A conversion counts from the free reagent and the bare surface, so it includes the binding of all that stays. The merely adsorbed reagent may lie far lower, so a negative value doesn't show that the oxide is etched. Plane-wave PAW DFT, with no zero-point terms. Learned potentials proposed the structures, r²SCAN+rVV10 converged them, and any other method is a single point on those. RPBE has no dispersion term, so can put a state that dispersion binds, as it does a large adsorbed molecule, far too high. This sort of step hasn't been checked against measurements on surfaces. With two or more ligands on the atom, one search alone can miss a far lower form. "], "members": [{"member": "Si", "note": "[surface] + SiCl₄ → [converted surface, 2 Cl] + CuCl₂. In r²SCAN+rVV10 another spin of the surface lies within 0.3 eV, which the other methods didn't calculate and may prefer. In the converted surface, 1 of the surface's own O has changed site. That state's energy includes this, on which the methods can differ much. RPBE and rev-vdW-DF2 are less sure here. Its own record lists a doubt.", "r²SCAN+rVV10": -2.12, "HSE06-D3(BJ)": -1.85, "rev-vdW-DF2": -1.66, "RPBE": -1.37}, {"member": "Ti", "note": "[surface] + TiCl₄ → [converted surface, 2 Cl] + CuCl₂. In r²SCAN+rVV10 another spin of the surface lies within 0.3 eV, which the other methods didn't calculate and may prefer. RPBE and rev-vdW-DF2 are less sure here. Its own record lists a doubt.", "r²SCAN+rVV10": -1.12, "HSE06-D3(BJ)": -1.6, "rev-vdW-DF2": -0.56, "RPBE": -0.21}, {"member": "Zr", "note": "[surface] + ZrCl₄ → [converted surface, 2 Cl] + CuCl₂. RPBE and rev-vdW-DF2 are less sure here. Its own record lists a doubt.", "r²SCAN+rVV10": -1.45, "HSE06-D3(BJ)": -1.92, "rev-vdW-DF2": -0.85, "RPBE": -0.25}], "agreement": {"margin": 0.03, "all methods but RPBE": {"on_each_member's_sign": {"agree": 3, "disagree": 0}, "on_each_pair's_order": {"agree": 2, "disagree": 1}}, "all methods": {"on_each_member's_sign": {"agree": 3, "disagree": 0}, "on_each_pair's_order": {"agree": 2, "disagree": 1}}, "HSE06-D3(BJ) against r²SCAN+rVV10": {"on_each_member's_sign": {"agree": 3, "disagree": 0}, "on_each_pair's_order": {"agree": 2, "disagree": 1}, "mean_difference": -0.227, "mean_absolute_difference_as_percent_of_the_mean_size": 26.0, "mean_absolute_difference_in_changes_between_members_as_percent_of_their_mean_size": 75.0}, "rev-vdW-DF2 against r²SCAN+rVV10": {"on_each_member's_sign": {"agree": 3, "disagree": 0}, "on_each_pair's_order": {"agree": 3, "disagree": 0}, "mean_difference": 0.54, "mean_absolute_difference_as_percent_of_the_mean_size": 34.5, "mean_absolute_difference_in_changes_between_members_as_percent_of_their_mean_size": 14.0}, "RPBE against r²SCAN+rVV10": {"on_each_member's_sign": {"agree": 3, "disagree": 0}, "on_each_pair's_order": {"agree": 3, "disagree": 0}, "mean_difference": 0.953, "mean_absolute_difference_as_percent_of_the_mean_size": 61.0, "mean_absolute_difference_in_changes_between_members_as_percent_of_their_mean_size": 45.0}}}]}